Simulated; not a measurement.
{"series": "Ordered monolayers: R = 12,12,12-trifluorododecyl; bare Cu(100); 3.16 molecules per nm²", "what_changes": "the head", "about": "These values are gathered from the members' own records, and the series may have further members that aren't given here. A pair of members is compared in the methods that have both. The methods disagree on it if two put it in opposite orders, each by more than any stated margin, and it's otherwise too close to tell if one is within that margin. Signs are counted likewise. A percentage is null where the mean size is within the margin. Agreement between methods doesn't show that they're right.", "quantities": [{"quantity": "the energy of the equation, per molecule, in eV", "methods_and_checks": ["Plane-wave PAW DFT in VASP 6.6.1, at 0 K with no vibrations. rev-vdW-DF2 relaxed the structures, and r²SCAN+rVV10, optB88-vdW and BEEF-vdW are single points on those. These calculations missed our marks against measured monolayers, as their changes of work function are off by 69 to 87%, mostly too negative, and their energies are unchecked. A second, harder search of 55 random layers found a packing over 0.1 eV lower for 3 of them, by up to 0.3 eV (16%). It moved their changes of work function, which depend strongly on the packing, by about 0.14 eV (12%) on average, and by up to 1.6 eV."], "members": [{"member": "R–COOH → RCOO* + ½ H₂", "rev-vdW-DF2": -1.87, "r²SCAN+rVV10": -2.17, "optB88-vdW": -2.4, "BEEF-vdW": -1.49}, {"member": "R–PO(OH)₂ → RPO₃H* + ½ H₂", "rev-vdW-DF2": -2.48, "r²SCAN+rVV10": -2.84, "optB88-vdW": -3.04, "BEEF-vdW": -2.05}, {"member": "R–SH → RS* + ½ H₂", "rev-vdW-DF2": -2.43, "r²SCAN+rVV10": -2.74, "optB88-vdW": -2.8, "BEEF-vdW": -1.93}], "agreement": {"margin": 0.1, "all methods": {"on_each_member's_sign": {"agree": 3, "disagree": 0}, "on_each_pair's_order": {"agree": 2, "disagree": 0, "too_close_to_tell": 1}}, "r²SCAN+rVV10 against rev-vdW-DF2": {"on_each_member's_sign": {"agree": 3, "disagree": 0}, "on_each_pair's_order": {"agree": 2, "disagree": 0, "too_close_to_tell": 1}, "mean_difference": -0.323, "mean_absolute_difference_as_percent_of_the_mean_size": 14.3, "mean_absolute_difference_in_changes_between_members_as_percent_of_their_mean_size": 9.8}, "optB88-vdW against rev-vdW-DF2": {"on_each_member's_sign": {"agree": 3, "disagree": 0}, "on_each_pair's_order": {"agree": 2, "disagree": 0, "too_close_to_tell": 1}, "mean_difference": -0.487, "mean_absolute_difference_as_percent_of_the_mean_size": 21.5, "mean_absolute_difference_in_changes_between_members_as_percent_of_their_mean_size": 31.1}, "BEEF-vdW against rev-vdW-DF2": {"on_each_member's_sign": {"agree": 3, "disagree": 0}, "on_each_pair's_order": {"agree": 2, "disagree": 0, "too_close_to_tell": 1}, "mean_difference": 0.437, "mean_absolute_difference_as_percent_of_the_mean_size": 19.3, "mean_absolute_difference_in_changes_between_members_as_percent_of_their_mean_size": 19.7}}}, {"quantity": "the change of work function, in eV", "methods_and_checks": ["Plane-wave PAW DFT in VASP 6.6.1, at 0 K with no vibrations. rev-vdW-DF2 relaxed the structures, and r²SCAN+rVV10, optB88-vdW and BEEF-vdW are single points on those. These calculations missed our marks against measured monolayers, as their changes of work function are off by 69 to 87%, mostly too negative, and their energies are unchecked. A second, harder search of 55 random layers found a packing over 0.1 eV lower for 3 of them, by up to 0.3 eV (16%). It moved their changes of work function, which depend strongly on the packing, by about 0.14 eV (12%) on average, and by up to 1.6 eV."], "members": [{"member": "R–COOH → RCOO* + ½ H₂", "rev-vdW-DF2": -0.18, "r²SCAN+rVV10": -0.22, "optB88-vdW": -0.17, "BEEF-vdW": -0.03}, {"member": "R–PO(OH)₂ → RPO₃H* + ½ H₂", "rev-vdW-DF2": -0.52, "r²SCAN+rVV10": -0.55, "optB88-vdW": -0.51, "BEEF-vdW": -0.37}, {"member": "R–SH → RS* + ½ H₂", "rev-vdW-DF2": -0.72, "r²SCAN+rVV10": -0.76, "optB88-vdW": -0.71, "BEEF-vdW": -0.58}], "agreement": {"margin": 0.3, "all methods": {"on_each_member's_sign": {"agree": 2, "disagree": 0, "too_close_to_tell": 1}, "on_each_pair's_order": {"agree": 2, "disagree": 0, "too_close_to_tell": 1}}, "r²SCAN+rVV10 against rev-vdW-DF2": {"on_each_member's_sign": {"agree": 2, "disagree": 0, "too_close_to_tell": 1}, "on_each_pair's_order": {"agree": 2, "disagree": 0, "too_close_to_tell": 1}, "mean_difference": -0.0367, "mean_absolute_difference_as_percent_of_the_mean_size": 7.7, "mean_absolute_difference_in_changes_between_members_as_percent_of_their_mean_size": 1.9}, "optB88-vdW against rev-vdW-DF2": {"on_each_member's_sign": {"agree": 2, "disagree": 0, "too_close_to_tell": 1}, "on_each_pair's_order": {"agree": 2, "disagree": 0, "too_close_to_tell": 1}, "mean_difference": 0.01, "mean_absolute_difference_as_percent_of_the_mean_size": 2.1, "mean_absolute_difference_in_changes_between_members_as_percent_of_their_mean_size": 0.0}, "BEEF-vdW against rev-vdW-DF2": {"on_each_member's_sign": {"agree": 2, "disagree": 0, "too_close_to_tell": 1}, "on_each_pair's_order": {"agree": 2, "disagree": 0, "too_close_to_tell": 1}, "mean_difference": 0.147, "mean_absolute_difference_as_percent_of_the_mean_size": 31.0, "mean_absolute_difference_in_changes_between_members_as_percent_of_their_mean_size": 1.9}}}]}